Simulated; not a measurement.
{"formula": "CmI2Cl", "space_group": "C2/m", "property": "effective masses", "method": {"name": "r²SCAN+rVV10 without spin–orbit coupling or phonons, as the bare bands' conductivity masses, averaged over each edge's carriers at 300 K", "program": "The DFT code and BoltzTraP2 26.3.1", "known_error": "We have no test on magnets or on bands as narrow as its electrons', whose masses depend strongly on the functional, and whose real carriers often hop as small polarons."}, "notes": ["The layers lie in the ab plane.", "A carrier's mass is the harmonic mean over directions.", "The distance to the next band is the least at one k-point, among the states within 0.1 eV of the edge.", "The moments are held in their order, which a real crystal may have lost at 300 K. Another order, even of nearly the same energy, can halve or double a heavy mass.", "Values are capped at 50 mₑ. A heavier mass is only rough, and the interpolation's noise can make it far too light.", "In reality an actinide's 5f bands are much changed by spin–orbit coupling and by correlation, which are left out, so the figures for any edge that is made of them are only a rough guide.", "Coordinates of k are in the reciprocal axes of the conventional cell.", "The remaining notes are on the crystal's structure and ground state.", "Nearly all the compounds of Cm from which the hull is built are copies of like elements' compounds, so a missing competing phase is likelier than usual.", "The gap of a halide in r²SCAN+rVV10 is typically 25 to 35% too narrow, by our tests.", "With spin–orbit coupling a gap in r²SCAN+rVV10 is usually too narrow, so it needn't be nearer the real one than the gap without.", "r²SCAN+rVV10 can choose the wrong magnetic order, or give one to a crystal that really has none."], "caution": "Some of these results are doubtful; see the notes after them.", "values": {"electron_mass_mₑ": "over 50", "electron_masses_by_direction_mₑ": {"along b": "over 50", "at 14° from a": "over 50", "at 14° from the normal to the ab plane": "over 50"}, "electron_mass_within_layers_mₑ": "over 50", "electron_density_of_states_mass_mₑ": 21, "effective_density_of_conduction_states_at_300_K_per_cm3": 2.4e+21, "conduction_bottom_at": "zone-boundary point k = (0, 1, 0.5)", "distance_to_the_next_conduction_band_of_its_spin_eV": 0.03, "hole_mass_mₑ": 1.4, "hole_masses_by_direction_mₑ": {"along [101]": 0.67, "along b": 2.6, "at 3° from [10−1]": 3.3}, "hole_mass_within_layers_mₑ": 1.8, "hole_density_of_states_mass_mₑ": 1.6, "effective_density_of_valence_states_at_300_K_per_cm3": 5e+19, "valence_top_at": "zone-boundary point k = (0, 1, 0)", "distance_to_the_next_valence_band_of_its_spin_eV": 0.29}, "structure": {"cell": {"a": 7.659, "b": 12.623, "c": 7.291, "beta": 108.99}, "sites": [["Cm", "4g", 0, 0.1617, 0], ["I", "8j", 0.2491, 0.1672, 0.7434], ["Cl", "4i", 0.1924, 0, 0.219]], "relaxed_in": "r²SCAN+rVV10", "starting_structure": "a guess, made by putting other elements into another crystal's structure, with its cell estimated from like compounds, by learned potentials and a fit to DFT's volumes"}, "ground_state": {"method": "r²SCAN+rVV10", "program": "dft", "energy_above_hull_meV_per_atom": 57, "magnetic_order": "antiferromagnetic"}, "notes_on_the_results": {"notes": ["Electrons, whose edge lies at the zone-boundary point k = (0, 1, 0.5): 61 mₑ along b, 90 at 14° from a and 170 at 14° from the normal to the ab plane, with a harmonic mean of 90. Within the layers the mass runs from 61 mₑ along b to 93 along a, with a harmonic mean of 74. Their density-of-states mass, with all bands and valleys, is 20.7 mₑ. At the edge's own wavevector, the next band of its spin lies 0.11 eV higher. Among the states within 0.1 eV of the edge, that vertical distance falls to about 0.03 eV.", "HSE06 puts the conduction bottom at zone-boundary point k = (0.5, 0.5, −0.5), so the electrons' masses may differ from these."]}, "run_times": {"this_property": ["r²SCAN+rVV10 single point with band energies, 5 runs (8 atoms, 5×5×5 k-mesh, spin-polarised): from 71 s (bands at 55 k-points) to 3.5 min (bands at 320 k-points) on 16 vCPUs (Intel Xeon), summing to 12 min.", "BoltzTraP2, band interpolation and Boltzmann transport (8 atoms, 22 bands, 544 irreducible k-points): 9 s on 4 vCPUs (Intel Xeon).", "Together these used 3.2 vCPU-hours."]}}